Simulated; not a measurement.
{"solid": "Rh2B", "about": "A crystal that was tested as a rival to conductors in their atomic layer deposition. It may be unstable, or no solid at these temperatures. It was relaxed from a database's structure, with no shaking. No other forms were searched, so this needn't be the lowest or the usual one.", "method": "Plane-wave PAW DFT, with no Hubbard U or spin–orbit coupling. rev-vdW-DF2 made the structures, and the other functionals are single points on those. Each energy had a search for lower electronic states, and is extrapolated to no smearing. optB88-vdW is close kin to rev-vdW-DF2, so their agreement shows little, and RPBE has no dispersion, which leaves layered and molecular crystals strained or unbound. Every functional's thermal terms come from rev-vdW-DF2's harmonic phonons (by phonopy), at a fixed volume, with no electronic, magnetic or configurational entropy. Melting, sublimation and other changes of phase are ignored.", "lab_check": "This sort of solid hasn't been checked against measurements here.", "formation_in_eV_an_atom": {"from": "solid Rh and α-boron", "static_energy": {"rev-vdW-DF2": -0.201, "r²SCAN+rVV10": -0.23, "optB88-vdW": -0.179, "RPBE": -0.214}, "agreement_on_that": "The methods agree on the sign, and range over 0.05 eV an atom, or 25% of their mean.", "enthalpy_at_298_K": {"rev-vdW-DF2": -0.213, "r²SCAN+rVV10": -0.243, "optB88-vdW": -0.192, "RPBE": -0.227}, "free_energy_at_200_°C": {"rev-vdW-DF2": -0.234, "r²SCAN+rVV10": -0.264, "optB88-vdW": -0.213, "RPBE": -0.248}, "free_energy_at_300_°C": {"rev-vdW-DF2": -0.24, "r²SCAN+rVV10": -0.269, "optB88-vdW": -0.218, "RPBE": -0.253}, "free_energy_at_400_°C": {"rev-vdW-DF2": -0.245, "r²SCAN+rVV10": -0.274, "optB88-vdW": -0.224, "RPBE": -0.259}}, "in_rev-vdW-DF2": {"space_group": "Pnma (62)", "volume_in_Å³_an_atom": 11.51, "shortest_distances_in_Å": {"B–B": 3.336, "B–Rh": 2.088, "Rh–Rh": 2.636}, "structure": {"cell": {"a_Å": 5.326, "b_Å": 3.827, "c_Å": 6.774, "alpha": 90.0, "beta": 90.0, "gamma": 90.0}, "fractional_positions": "B 0.2306 0.2500 0.1017; B 0.7306 0.2500 0.3983; B 0.2694 0.7500 0.6017; B 0.7694 0.7500 0.8983; Rh 0.0060 0.2500 0.8490; Rh 0.1238 0.2500 0.4036; Rh 0.8762 0.7500 0.5964; Rh 0.5060 0.2500 0.6510; Rh 0.9940 0.7500 0.1510; Rh 0.4940 0.7500 0.3490; Rh 0.3762 0.7500 0.9036; Rh 0.6238 0.2500 0.0964"}, "phonons": {"atoms_in_the_supercell": 48, "highest_in_cm⁻¹_with_no_LO–TO_splitting": 562, "zero_point_energy_in_eV_an_atom": 0.046, "entropy_at_298_K_in_J/K_a_mole_of_formula_units": 80.7}}, "run_times": ["rev-vdW-DF2 relaxation of a crystal (12 atoms): 19 s on 16 vCPUs (AMD EPYC).", "rev-vdW-DF2 single point, with a search for lower electronic states (12 atoms): 27 s on 16 vCPUs (AMD EPYC).", "r²SCAN+rVV10 single point, with a search for lower electronic states (12 atoms): 41 s on 16 vCPUs (AMD EPYC).", "optB88-vdW single point, with a search for lower electronic states (12 atoms): 22 s on 16 vCPUs (AMD EPYC).", "RPBE single point, with a search for lower electronic states (12 atoms): 21 s on 16 vCPUs (AMD EPYC).", "rev-vdW-DF2 forces for phonopy's finite displacements, in the DFT code (48 atoms): 144 s on 16 vCPUs (AMD EPYC)."]}